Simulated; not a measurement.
{"series": "added X (14.2 per nm², or 4 for each (1×1) cell of the unreconstructed face), on bare NiSi(010), in the setting Pnma, whose b is the shortest axis", "what_changes": "the halogen X", "about": "These values are gathered from the members' own records, and the series may have further members that aren't given here. A pair of members is compared in the methods that have both. The methods disagree on it if two put it in opposite orders, each by more than any stated margin, and it's otherwise too close to tell if one is within that margin. Signs are counted likewise. A percentage is null where the mean size is within the margin. Agreement between methods doesn't show that they're right.", "quantities": [{"quantity": "the mean energy of 1/2 X₂(g) → X(surface), in eV", "methods_and_checks": ["r²SCAN+rVV10, on the lowest structures that a search on learned potentials and DFT's relaxations found. A mean or a change counts from the starting surface. RPBE and rev-vdW-DF2 are single points on the r²SCAN+rVV10 structures and lattice, and of those only rev-vdW-DF2 has dispersion. The cell keeps the untreated lattice, so a modified layer can be strained. Energies have no zero-point, thermal or spin–orbit terms, and none is a barrier. These values haven't been checked against measurements. "], "members": [{"member": "F", "note": "Back bonds broken in the cell: 16. Added atoms that lie beneath a neighbour: 0. Atoms other than H, N, O, S and halogens that lie over 1.2 Å from the starting places that they best match: 2 Ni (up to 2.1 Å) and 4 Si (up to 3.2 Å; 2 lifted by over 1.5 Å, and at most 1.9). New bonds among the surface's own atoms: 2 Ni–Si and 4 Ni–Ni. Its own record lists a doubt.", "r²SCAN+rVV10": -4.25, "RPBE": -3.64, "rev-vdW-DF2": -3.95}, {"member": "Cl", "note": "Back bonds broken in the cell: 18. Added atoms that lie beneath a neighbour: 2. Atoms other than H, N, O, S and halogens that lie over 1.2 Å from the starting places that they best match: 4 Ni (up to 3.2 Å) and 3 Si (up to 6.0 Å; 2 lifted by over 1.5 Å, and at most 4.3). New bonds among the surface's own atoms: 4 Ni–Ni and 7 Ni–Si. Its own record lists a doubt.", "r²SCAN+rVV10": -1.86, "RPBE": -1.33, "rev-vdW-DF2": -1.67}, {"member": "Br", "note": "Back bonds broken in the cell: 15. Added atoms that lie beneath a neighbour: 2. Atoms other than H, N, O, S and halogens that lie over 1.2 Å from the starting places that they best match: 2 Ni (up to 3.1 Å) and 3 Si (up to 6.4 Å; 2 lifted by over 1.5 Å, and at most 4.8). New bonds among the surface's own atoms: 3 Ni–Ni and 3 Ni–Si. Its own record lists a doubt.", "r²SCAN+rVV10": -1.44, "RPBE": -0.89, "rev-vdW-DF2": -1.28}], "agreement": {"margin": 0.03, "all methods": {"on_each_member's_sign": {"agree": 3, "disagree": 0}, "on_each_pair's_order": {"agree": 3, "disagree": 0}}, "RPBE against r²SCAN+rVV10": {"on_each_member's_sign": {"agree": 3, "disagree": 0}, "on_each_pair's_order": {"agree": 3, "disagree": 0}, "mean_difference": 0.563, "mean_absolute_difference_as_percent_of_the_mean_size": 22.4, "mean_absolute_difference_in_changes_between_members_as_percent_of_their_mean_size": 2.8}, "rev-vdW-DF2 against r²SCAN+rVV10": {"on_each_member's_sign": {"agree": 3, "disagree": 0}, "on_each_pair's_order": {"agree": 3, "disagree": 0}, "mean_difference": 0.217, "mean_absolute_difference_as_percent_of_the_mean_size": 8.6, "mean_absolute_difference_in_changes_between_members_as_percent_of_their_mean_size": 5.0}}}, {"quantity": "the change of the work function, in eV", "methods_and_checks": ["r²SCAN+rVV10, on the lowest structures that a search on learned potentials and DFT's relaxations found. A mean or a change counts from the starting surface. RPBE and rev-vdW-DF2 are single points on the r²SCAN+rVV10 structures and lattice, and of those only rev-vdW-DF2 has dispersion. The cell keeps the untreated lattice, so a modified layer can be strained. Energies have no zero-point, thermal or spin–orbit terms, and none is a barrier. These values haven't been checked against measurements. A rebuilt layer's shift of levels depends on the structure that its search ended in, which all the methods share. In 76 such layers a second search moved it by a mean 22% (0.24 eV) in r²SCAN+rVV10, and by up to 2 eV, with a change of sign. It moved 78 plain overlayers' shifts by a mean 4%, and seven of those by 0.05 to 0.5 eV."], "members": [{"member": "F", "note": "Its own record lists a doubt.", "r²SCAN+rVV10": 1.52, "RPBE": 1.5, "rev-vdW-DF2": 1.52}, {"member": "Cl", "note": "Its own record lists a doubt.", "r²SCAN+rVV10": -0.07, "RPBE": 0.0, "rev-vdW-DF2": -0.05}, {"member": "Br", "note": "Its own record lists a doubt.", "r²SCAN+rVV10": -0.13, "RPBE": -0.07, "rev-vdW-DF2": -0.11}], "agreement": {"margin": 0.03, "all methods": {"on_each_member's_sign": {"agree": 2, "disagree": 0, "too_close_to_tell": 1}, "on_each_pair's_order": {"agree": 3, "disagree": 0}}, "RPBE against r²SCAN+rVV10": {"on_each_member's_sign": {"agree": 2, "disagree": 0, "too_close_to_tell": 1}, "on_each_pair's_order": {"agree": 3, "disagree": 0}, "mean_difference": 0.0367, "mean_absolute_difference_as_percent_of_the_mean_size": 8.7, "mean_absolute_difference_in_changes_between_members_as_percent_of_their_mean_size": 5.5}, "rev-vdW-DF2 against r²SCAN+rVV10": {"on_each_member's_sign": {"agree": 3, "disagree": 0}, "on_each_pair's_order": {"agree": 3, "disagree": 0}, "mean_difference": 0.0133, "mean_absolute_difference_as_percent_of_the_mean_size": 2.3, "mean_absolute_difference_in_changes_between_members_as_percent_of_their_mean_size": 1.2}}}, {"quantity": "the energy to take off Ni(g), in eV", "methods_and_checks": ["r²SCAN+rVV10. Each value is one local removal from the lowest structure that a search found, with ligands from within 5 Å. What stays behind was only relaxed, so a value is an upper bound, and can jump by several eV between members with the atom that was within reach and how well its hole heals. All the methods share those structures, so their agreement doesn't make such a jump a trend in etching. None has been checked against a measurement. RPBE and rev-vdW-DF2 are single points on the r²SCAN+rVV10 structures and lattice, and of those only rev-vdW-DF2 has dispersion. The cell keeps the untreated lattice, so a modified layer can be strained. Energies have no zero-point, thermal or spin–orbit terms, and none is a barrier."], "members": [{"member": "F", "note": "Bonds cut: 3 Ni–Si, 2 Ni–F and 1 Ni–Ni. Its own record lists a doubt.", "r²SCAN+rVV10": 4.88, "RPBE": 4.02, "rev-vdW-DF2": 4.86}, {"member": "Cl", "note": "Bonds cut: 1 Ni–Ni, 5 Ni–Si and 1 Ni–Cl. Its own record lists a doubt.", "r²SCAN+rVV10": 5.38, "RPBE": 4.58, "rev-vdW-DF2": 5.41}], "agreement": {"margin": 0.03, "all methods": {"on_each_member's_sign": {"agree": 2, "disagree": 0}, "on_each_pair's_order": {"agree": 1, "disagree": 0}}, "RPBE against r²SCAN+rVV10": {"on_each_member's_sign": {"agree": 2, "disagree": 0}, "on_each_pair's_order": {"agree": 1, "disagree": 0}, "mean_difference": -0.83, "mean_absolute_difference_as_percent_of_the_mean_size": 16.2, "mean_absolute_difference_in_changes_between_members_as_percent_of_their_mean_size": 12.0}, "rev-vdW-DF2 against r²SCAN+rVV10": {"on_each_member's_sign": {"agree": 2, "disagree": 0}, "on_each_pair's_order": {"agree": 1, "disagree": 0}, "mean_difference": 0.005, "mean_absolute_difference_as_percent_of_the_mean_size": 0.5, "mean_absolute_difference_in_changes_between_members_as_percent_of_their_mean_size": 10.0}}}, {"quantity": "the energy to take off NiX₂(g), in eV", "methods_and_checks": ["r²SCAN+rVV10. Each value is one local removal from the lowest structure that a search found, with ligands from within 5 Å. What stays behind was only relaxed, so a value is an upper bound, and can jump by several eV between members with the atom that was within reach and how well its hole heals. All the methods share those structures, so their agreement doesn't make such a jump a trend in etching. None has been checked against a measurement. RPBE and rev-vdW-DF2 are single points on the r²SCAN+rVV10 structures and lattice, and of those only rev-vdW-DF2 has dispersion. The cell keeps the untreated lattice, so a modified layer can be strained. Energies have no zero-point, thermal or spin–orbit terms, and none is a barrier."], "members": [{"member": "F", "note": "Bonds cut: 4 Ni–Si, 3 Ni–Ni, 1 Ni–F and 2 Si–F. It had none of its 2 ligands, and took 2 from other atoms. Its own record lists a doubt.", "r²SCAN+rVV10": 5.76, "RPBE": 4.33, "rev-vdW-DF2": 5.57}, {"member": "Cl", "note": "Bonds cut: 3 Ni–Si, 1 Si–Cl and 1 Ni–Cl. It had 1 of its 2 ligands, and took 1 from other atoms. Its own record lists a doubt.", "r²SCAN+rVV10": 3.23, "RPBE": 2.07, "rev-vdW-DF2": 3.42}, {"member": "Br", "note": "Bonds cut: 3 Ni–Si, 1 Ni–Br and 1 Si–Br. It had 1 of its 2 ligands, and took 1 from other atoms. Its own record lists a doubt.", "r²SCAN+rVV10": 2.55, "RPBE": 1.75, "rev-vdW-DF2": 2.77}], "agreement": {"margin": 0.03, "all methods": {"on_each_member's_sign": {"agree": 3, "disagree": 0}, "on_each_pair's_order": {"agree": 3, "disagree": 0}}, "RPBE against r²SCAN+rVV10": {"on_each_member's_sign": {"agree": 3, "disagree": 0}, "on_each_pair's_order": {"agree": 3, "disagree": 0}, "mean_difference": -1.13, "mean_absolute_difference_as_percent_of_the_mean_size": 29.4, "mean_absolute_difference_in_changes_between_members_as_percent_of_their_mean_size": 19.6}, "rev-vdW-DF2 against r²SCAN+rVV10": {"on_each_member's_sign": {"agree": 3, "disagree": 0}, "on_each_pair's_order": {"agree": 3, "disagree": 0}, "mean_difference": 0.0733, "mean_absolute_difference_as_percent_of_the_mean_size": 5.2, "mean_absolute_difference_in_changes_between_members_as_percent_of_their_mean_size": 12.8}}}, {"quantity": "the energy to take off SiX₄(g), in eV", "methods_and_checks": ["r²SCAN+rVV10. Each value is one local removal from the lowest structure that a search found, with ligands from within 5 Å. What stays behind was only relaxed, so a value is an upper bound, and can jump by several eV between members with the atom that was within reach and how well its hole heals. All the methods share those structures, so their agreement doesn't make such a jump a trend in etching. None has been checked against a measurement. RPBE and rev-vdW-DF2 are single points on the r²SCAN+rVV10 structures and lattice, and of those only rev-vdW-DF2 has dispersion. The cell keeps the untreated lattice, so a modified layer can be strained. Energies have no zero-point, thermal or spin–orbit terms, and none is a barrier."], "members": [{"member": "F", "note": "Bonds cut: 1 Si–F and 1 Ni–Si. It had 3 of its 4 ligands, and took 1 from other atoms. Its own record lists a doubt.", "r²SCAN+rVV10": 1.17, "RPBE": -0.07, "rev-vdW-DF2": 0.86}, {"member": "Cl", "note": "Bonds cut: 1 Si–Cl and 2 Ni–Cl. It had 4 of its 4 ligands, but by the net change it left 1 of those behind, and took 1 from other atoms. Its own record lists a doubt.", "r²SCAN+rVV10": 0.16, "RPBE": -1.31, "rev-vdW-DF2": 0.08}, {"member": "Br", "note": "Bonds cut: 1 Ni–Br. It had 4 of its 4 ligands already. With the rest in its lowest known form it would be 0.35 eV in r²SCAN+rVV10. Its own record lists a doubt.", "r²SCAN+rVV10": 0.6, "RPBE": -0.78, "rev-vdW-DF2": 0.54}], "agreement": {"margin": 0.03, "all methods": {"on_each_member's_sign": {"agree": 0, "disagree": 3}, "on_each_pair's_order": {"agree": 3, "disagree": 0}}, "RPBE against r²SCAN+rVV10": {"on_each_member's_sign": {"agree": 0, "disagree": 3}, "on_each_pair's_order": {"agree": 3, "disagree": 0}, "mean_difference": -1.36, "mean_absolute_difference_as_percent_of_the_mean_size": 211.9, "mean_absolute_difference_in_changes_between_members_as_percent_of_their_mean_size": 22.8}, "rev-vdW-DF2 against r²SCAN+rVV10": {"on_each_member's_sign": {"agree": 3, "disagree": 0}, "on_each_pair's_order": {"agree": 3, "disagree": 0}, "mean_difference": -0.15, "mean_absolute_difference_as_percent_of_the_mean_size": 23.3, "mean_absolute_difference_in_changes_between_members_as_percent_of_their_mean_size": 24.8}}}]}